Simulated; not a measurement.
{"formula": "Sc5Sn2Sb", "space_group": "I4/mcm", "property": "magnetic ground state among collinear orders", "method": {"name": "r²SCAN", "program": "dft", "known_error": "On metals with no moment on V to Ni or in an f shell in our tests, it told rightly whether a magnet has a net moment or is an antiferromagnet in 4 of 7, gave moments to 7 of 18 that have no magnetic order, and made weak magnets' moments several times too large. Its competing phases and elements may have used any of our builds. Put on one zero, their energies agreed within 0.13 meV per atom in nine of ten, but about one magnetic run in fifty ended in another state."}, "notes": ["The moments are spins alone, and a site's is that within a sphere whose radius is about 0.4 of its atom's shortest bond.", "A label such as Sc1 counts that element's sites, in the structure's order.", "The values with spin–orbit coupling rest on a further run, with no atom moved and the spins started along c. All the others leave it out.", "The polarisation is averaged over about 0.1 eV.", "r²SCAN can give a metal moments that are too large, or that the real one lacks, and can choose the wrong order."], "caution": "Some of these results are doubtful; see the notes after them.", "structure": {"cell": {"a": 7.593, "c": 13.009}, "sites": [["Sc", "4c", 0, 0, 0], ["Sc", "16l", 0.1574, 0.6574, 0.1525], ["Sn", "8h", 0.3565, 0.8565, 0], ["Sb", "4a", 0, 0, 0.25]], "relaxed_in": "r²SCAN", "starting_structure": "a guess, made by putting other elements into a known structure and scaling its cell"}, "values": {"magnetic_order": "ferromagnetic", "kind_of_order_is_decided_in_this_method": true, "net_moment_μB_per_formula_unit": 2.39, "magnetisation_T": 0.15, "site_moments_μB": {"Sc1": 0.26, "Sc2": 0.3, "Sb": -0.05}, "spin_polarisation_at_fermi_level_percent": 62, "with_spin_orbit": {"sizes_of_spin_moments_μB": {"Sc": 0.29}, "net_spin_moment_μB_per_formula_unit": 2.38}, "without_it_on_the_same_k_points": {"sizes_of_spin_moments_μB": {"Sc": 0.29}, "net_spin_moment_μB_per_formula_unit": 2.37}, "list_of_orders": [{"order": "parallel spins", "energy_meV_per_magnetic_atom": 0}, {"order": "spins opposed in none of the Sc2–Sc2 pairs at 3.38 Å, none at 3.49 Å and all at 3.97 Å (0.3 μB on only 4/5 of the Sc)", "energy_meV_per_magnetic_atom": 5.2}, {"order": "spins opposed in half of the Sc2–Sc2 pairs at 3.38 Å, 1/4 at 3.49 Å and half at 3.97 Å (0.3 μB on only 4/5 of the Sc)", "energy_meV_per_magnetic_atom": 9.0}, {"order": "spins opposed in all of the Sc2–Sc2 pairs at 3.38 Å, half at 3.49 Å and all at 3.97 Å (0.3 μB on only 4/5 of the Sc)", "energy_meV_per_magnetic_atom": 14.9}]}, "ground_state": {"method": "r²SCAN", "program": "dft", "energy_above_hull_meV_per_atom": 92}, "notes_on_the_results": {"notes": ["By their coarse meshes of k-points, the list's energies can be several meV off.", "This is the lowest state found from 16 collinear starts. The list's distances and energies, per Sc, are from rougher runs with fewer k-points, on the structure relaxed from parallel spins. With the two compared states relaxed and with the full k-points, the best other state lies 5.4 meV per Sc higher. The list leaves out further states, from +16.8 up."]}}